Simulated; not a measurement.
{"formula": "NbVS5", "space_group": "P2_1/m", "property": "magnetic ground state among collinear orders", "method": {"name": "r²SCAN+rVV10", "program": "dft", "known_error": "On metals of V to Ni other than oxides and halides in our tests, it told rightly whether a magnet has a net moment or is an antiferromagnet in 82 of 96, made strong magnets' net moments 14% too large on average, and gave moments to 13 of 22 that have no magnetic order. Its competing phases and elements may have used one too. Put on one zero, their energies agreed within 0.13 meV per atom in nine of ten, but about one magnetic run in fifty ended in another state."}, "notes": ["The moments are spins alone, and a site's is that within a sphere whose radius is about 0.4 of its atom's shortest bond.", "A label such as S1 counts that element's sites, in the structure's order.", "The polarisation is averaged over about 0.1 eV.", "Moments that are too large can reverse the polarisation's sign, as they do in iron.", "In our tests, without rVV10, r²SCAN made most magnetic metals' net moments too large, a few by over half. A weak moment can be several times too large, and even a large one may not be real.", "Without a U, r²SCAN+rVV10 can turn an insulating sulfide or selenide with moments into a metal, as r²SCAN did GaV₄S₈ in our tests, though most such metals had no gap in HSE06 either."], "caution": "Some of these results are doubtful; see the notes after them.", "structure": {"cell": {"a": 8.802, "b": 3.348, "c": 9.905, "beta": 114.95}, "sites": [["Nb", "2e", 0.2225, 0.25, 0.1373], ["V", "2e", 0.9339, 0.25, 0.5942], ["S", "2e", 0.2632, 0.25, 0.4103], ["S", "2e", 0.5412, 0.25, 0.7545], ["S", "2e", 0.6584, 0.25, 0.9825], ["S", "2e", 0.8523, 0.25, 0.3427], ["S", "2e", 0.9891, 0.25, 0.8647]], "relaxed_in": "r²SCAN+rVV10", "starting_structure": "a guess, made by putting other elements into another crystal's structure, and relaxing or resizing it with learned potentials"}, "values": {"magnetic_order": "ferromagnetic", "kind_of_order_is_decided_in_this_method": false, "net_moment_μB_per_formula_unit": 1.51, "magnetisation_T": 0.13, "site_moments_μB": {"Nb": 0.03, "V": 1.33, "S1": -0.06, "S4": -0.08}, "spin_polarisation_at_fermi_level_percent": 65, "list_of_orders": [{"order": "parallel spins", "energy_meV_per_magnetic_atom": 0}, {"order": "spins opposed in none of the V–V pairs at 3.08 Å, all at 7.25 Å and none at 7.80 Å", "energy_meV_per_magnetic_atom": 0.7}, {"order": "spins opposed in none of the V–V pairs at 3.08 Å, none at 7.25 Å and all at 7.80 Å", "energy_meV_per_magnetic_atom": 0.9}, {"order": "spins opposed in none of the V–V pairs at 3.08 Å, all at 7.25 Å and all at 7.80 Å", "energy_meV_per_magnetic_atom": 1.0}, {"order": "spins opposed in all of the V–V pairs at 3.08 Å, all at 7.25 Å and all at 7.80 Å", "energy_meV_per_magnetic_atom": 149}]}, "ground_state": {"method": "r²SCAN+rVV10", "program": "dft", "energy_above_hull_meV_per_atom": 0}, "notes_on_the_results": {"notes": ["By their coarse meshes of k-points, the list's energies can be several meV off.", "The magnetic order is undecided, since the lowest states are too close to rank with confidence. One of them has opposed spins and no net moment, and the values are for another.", "This is the lowest state found from 16 collinear starts. The list's distances and energies, per V, are from rougher runs with fewer k-points, on the structure relaxed from parallel spins. With the two compared states relaxed and with the full k-points, the best other state lies 1.0 meV per V higher. The list leaves out further states, from +38 up."]}}